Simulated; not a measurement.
{"formula": "La2AsN", "space_group": "P4/nmm", "property": "band gap", "method": {"name": "HSE06, without phonons or spin–orbit coupling, but for the values that name the coupling", "program": "dft", "known_error": "In our tests on 27 semiconductors to which it gave under 1 eV, HSE06 missed the measured gap by 0.2 eV on average."}, "notes": ["The change that spin–orbit coupling makes to the gap is from HSE06 made self-consistent with it.", "In our tests on 16 gaps under 4 eV, HSE06 with the coupling was 0.2 eV narrower than measured on average, and it can be 1 eV narrower in an ionic crystal."], "caution": "Some of these results are doubtful; see the notes after them.", "structure": {"origin_choice": 2, "cell": {"a": 4.674, "c": 9.163}, "sites": [["La", "2a", 0.75, 0.25, 0], ["La", "2c", 0.25, 0.25, 0.3417], ["As", "2c", 0.25, 0.25, 0.6977], ["N", "2c", 0.25, 0.25, 0.0951]], "relaxed_in": "r²SCAN", "starting_structure": "a guess, made by putting other elements into another crystal's structure, and relaxing or resizing it with learned potentials"}, "values": {"band_gap_eV": 0.31, "gap_type": "direct", "valence_top_at": "Γ", "conduction_bottom_at": "Γ", "least_direct_gap_eV": 0.31, "band_gap_with_spin_orbit_eV": 0.23, "least_direct_gap_with_spin_orbit_eV": 0.23}, "ground_state": {"method": "r²SCAN", "program": "dft", "energy_above_hull_meV_per_atom": 75, "band_gap_eV": 0.0, "magnetic_order": "none"}, "notes_on_the_results": {"notes": ["In so narrow a gap the coupling may have inverted the bands, which this calculation doesn't check.", "The remaining notes are on the crystal's structure and ground state.", "The ground state's bands, in r²SCAN, touch or overlap only slightly, and that functional can close a real gap."]}, "run_times": {"this_property": ["HSE06 single point with band energies, 3 runs (8 atoms, 64 k-points): from 20 s (bands at 1 k-point) to 21 s (bands at 3 k-points) on 16 vCPUs (Intel Xeon), summing to 61 s.", "r²SCAN+SOC single point with band energies (8 atoms, 128 k-points, with a search for the band edges over many further k-points): 8 s on 16 vCPUs (AMD EPYC).", "HSE06+SOC single point (8 atoms, 64 k-points): 1.7 min on 16 vCPUs (Intel Xeon).", "HSE06+SOC single point with band energies, 2 runs (8 atoms, 64 k-points, bands at 3 k-points): 90 s to 2.1 min each on 16 vCPUs.", "Together these used 1.7 vCPU-hours."]}}